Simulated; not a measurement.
{"series": "Wet etching by OH⁻, with 3 further water molecules: Ge–SiH₃, with OH or F on the centre", "what_changes": "the number of F groups on the centre", "about": "These values are gathered from the members' own records, and the series may have further members that aren't given here. A pair of members is compared in the methods that have both. The methods disagree on it if two put it in opposite orders, each by more than any stated margin, and it's otherwise too close to tell if one is within that margin. Signs are counted likewise. A percentage is null where the mean size is within the margin. Agreement between methods doesn't show that they're right.", "quantities": [{"quantity": "the free-energy barrier at 25 °C, in kJ/mol, as the largest rise from the separate reactants, their complex or an intermediate", "methods_and_checks": ["Each cluster is a free molecule, whose name gives the bond that breaks after a dash, or as atoms 1 and 2 of its SMILES, and one step's rate isn't a film's etch rate. The functionals' values are def2-TZVPD single points by PySCF 2.15.1, in SMD water unless another continuum is named, on B3LYP-D4's structures, which a learned potential proposed, and with B3LYP-D4's vibrations. Any CCSD(T) is Psi4 1.11's DLPNO, with MP2's correction to the basis limit and ωB97M-V's solvation. The separate reactants are the cluster alone, and the etchant with its waters, each at 1 mol/L but for water, which is pure. Every method's barrier is along the path whose top is the lowest found by ωB97M-V, though it may start from a minimum beside that path, and every method's highest free energy is on that same path, which needn't be the lowest by the other methods. These calculations missed their check against measurements. ωB97M-V's barriers are 13 kJ/mol (17%) off on average for molecules in water, and order 49 of 53 clearly different pairs rightly, but its differences are about as far off as the measured ones are large. Against films' etch rates it's 27 kJ/mol (30%) off for Si, Ge and their compounds, and 44 (54%) too low for metals' oxides. It orders only 24 of 35 clear pairs of films rightly, and wrongly makes nitride faster than silica in dilute HF, and Ge slower than Si in H₂O₂.", "Water's own path also runs in such a bath, so a barrier above water's doesn't mean that this etchant slows the step."], "members": [{"member": "Ge(OH)₃–SiH₃", "note": "Associative.", "ωB97M-V": 80.9, "PBE0-D3(BJ)": 78.0, "r²SCAN-D4": 78.2, "LC-ωPBE-D3(BJ)": 94.6, "CCSD(T)": 86.6, "ωB97M-V in C-PCM": 70.6}, {"member": "Ge(OH)₂F–SiH₃", "note": "Associative.", "ωB97M-V": 117.4, "PBE0-D3(BJ)": 108.6, "r²SCAN-D4": 116.3, "LC-ωPBE-D3(BJ)": 124.2, "ωB97M-V in C-PCM": 110.0}, {"member": "Ge(OH)F₂–SiH₃", "note": "Associative.", "ωB97M-V": 151.4, "PBE0-D3(BJ)": 140.3, "r²SCAN-D4": 145.9, "LC-ωPBE-D3(BJ)": 159.0, "ωB97M-V in C-PCM": 145.5}, {"member": "GeF₃–SiH₃", "note": "Associative.", "ωB97M-V": 154.2, "PBE0-D3(BJ)": 147.6, "r²SCAN-D4": 140.8, "LC-ωPBE-D3(BJ)": 160.5, "CCSD(T)": 167.8, "ωB97M-V in C-PCM": 148.5}], "agreement": {"margin": 4.0, "all methods": {"on_each_member's_sign": {"agree": 4, "disagree": 0}, "on_each_pair's_order": {"agree": 5, "disagree": 1}}, "PBE0-D3(BJ) against ωB97M-V": {"on_each_member's_sign": {"agree": 4, "disagree": 0}, "on_each_pair's_order": {"agree": 5, "disagree": 0, "too_close_to_tell": 1}, "mean_difference": -7.35, "mean_absolute_difference_as_percent_of_the_mean_size": 5.8, "mean_absolute_difference_in_changes_between_members_as_percent_of_their_mean_size": 10.6}, "r²SCAN-D4 against ωB97M-V": {"on_each_member's_sign": {"agree": 4, "disagree": 0}, "on_each_pair's_order": {"agree": 5, "disagree": 0, "too_close_to_tell": 1}, "mean_difference": -5.67, "mean_absolute_difference_as_percent_of_the_mean_size": 4.5, "mean_absolute_difference_in_changes_between_members_as_percent_of_their_mean_size": 15.6}, "LC-ωPBE-D3(BJ) against ωB97M-V": {"on_each_member's_sign": {"agree": 4, "disagree": 0}, "on_each_pair's_order": {"agree": 5, "disagree": 0, "too_close_to_tell": 1}, "mean_difference": 8.6, "mean_absolute_difference_as_percent_of_the_mean_size": 6.8, "mean_absolute_difference_in_changes_between_members_as_percent_of_their_mean_size": 9.1}, "ωB97M-V in C-PCM against ωB97M-V": {"on_each_member's_sign": {"agree": 4, "disagree": 0}, "on_each_pair's_order": {"agree": 5, "disagree": 0, "too_close_to_tell": 1}, "mean_difference": -7.33, "mean_absolute_difference_as_percent_of_the_mean_size": 5.8, "mean_absolute_difference_in_changes_between_members_as_percent_of_their_mean_size": 6.0}, "CCSD(T) against ωB97M-V": {"on_each_member's_sign": {"agree": 2, "disagree": 0}, "on_each_pair's_order": {"agree": 1, "disagree": 0}, "mean_difference": 9.65, "mean_absolute_difference_as_percent_of_the_mean_size": 8.2, "mean_absolute_difference_in_changes_between_members_as_percent_of_their_mean_size": 10.8}}}, {"quantity": "the path's highest free energy above the separate reactants at 25 °C, in kJ/mol", "methods_and_checks": ["Each cluster is a free molecule, whose name gives the bond that breaks after a dash, or as atoms 1 and 2 of its SMILES, and one step's rate isn't a film's etch rate. The functionals' values are def2-TZVPD single points by PySCF 2.15.1, in SMD water unless another continuum is named, on B3LYP-D4's structures, which a learned potential proposed, and with B3LYP-D4's vibrations. Any CCSD(T) is Psi4 1.11's DLPNO, with MP2's correction to the basis limit and ωB97M-V's solvation. The separate reactants are the cluster alone, and the etchant with its waters, each at 1 mol/L but for water, which is pure. Every method's barrier is along the path whose top is the lowest found by ωB97M-V, though it may start from a minimum beside that path, and every method's highest free energy is on that same path, which needn't be the lowest by the other methods. These calculations missed their check against measurements. ωB97M-V's barriers are 13 kJ/mol (17%) off on average for molecules in water, and order 49 of 53 clearly different pairs rightly, but its differences are about as far off as the measured ones are large. Against films' etch rates it's 27 kJ/mol (30%) off for Si, Ge and their compounds, and 44 (54%) too low for metals' oxides. It orders only 24 of 35 clear pairs of films rightly, and wrongly makes nitride faster than silica in dilute HF, and Ge slower than Si in H₂O₂.", "Water's own path also runs in such a bath, so a barrier above water's doesn't mean that this etchant slows the step."], "members": [{"member": "Ge(OH)₃–SiH₃", "ωB97M-V": 80.9, "PBE0-D3(BJ)": 78.0, "r²SCAN-D4": 77.4, "LC-ωPBE-D3(BJ)": 94.6, "CCSD(T)": 86.6, "ωB97M-V in C-PCM": 70.6}, {"member": "Ge(OH)₂F–SiH₃", "ωB97M-V": 88.4, "PBE0-D3(BJ)": 88.8, "r²SCAN-D4": 87.1, "LC-ωPBE-D3(BJ)": 103.6, "ωB97M-V in C-PCM": 76.2}, {"member": "Ge(OH)F₂–SiH₃", "ωB97M-V": 96.2, "PBE0-D3(BJ)": 92.6, "r²SCAN-D4": 89.9, "LC-ωPBE-D3(BJ)": 110.4, "ωB97M-V in C-PCM": 80.6}, {"member": "GeF₃–SiH₃", "ωB97M-V": 83.5, "PBE0-D3(BJ)": 84.8, "r²SCAN-D4": 68.9, "LC-ωPBE-D3(BJ)": 95.9, "CCSD(T)": 106.1, "ωB97M-V in C-PCM": 70.8}], "agreement": {"margin": 4.0, "all methods": {"on_each_member's_sign": {"agree": 4, "disagree": 0}, "on_each_pair's_order": {"agree": 3, "disagree": 1, "too_close_to_tell": 2}}, "PBE0-D3(BJ) against ωB97M-V": {"on_each_member's_sign": {"agree": 4, "disagree": 0}, "on_each_pair's_order": {"agree": 3, "disagree": 0, "too_close_to_tell": 3}, "mean_difference": -1.2, "mean_absolute_difference_as_percent_of_the_mean_size": 2.3, "mean_absolute_difference_in_changes_between_members_as_percent_of_their_mean_size": 35.4}, "r²SCAN-D4 against ωB97M-V": {"on_each_member's_sign": {"agree": 4, "disagree": 0}, "on_each_pair's_order": {"agree": 4, "disagree": 0, "too_close_to_tell": 2}, "mean_difference": -6.43, "mean_absolute_difference_as_percent_of_the_mean_size": 7.4, "mean_absolute_difference_in_changes_between_members_as_percent_of_their_mean_size": 84.1}, "LC-ωPBE-D3(BJ) against ωB97M-V": {"on_each_member's_sign": {"agree": 4, "disagree": 0}, "on_each_pair's_order": {"agree": 5, "disagree": 0, "too_close_to_tell": 1}, "mean_difference": 13.9, "mean_absolute_difference_as_percent_of_the_mean_size": 15.9, "mean_absolute_difference_in_changes_between_members_as_percent_of_their_mean_size": 17.5}, "ωB97M-V in C-PCM against ωB97M-V": {"on_each_member's_sign": {"agree": 4, "disagree": 0}, "on_each_pair's_order": {"agree": 5, "disagree": 0, "too_close_to_tell": 1}, "mean_difference": -12.7, "mean_absolute_difference_as_percent_of_the_mean_size": 14.6, "mean_absolute_difference_in_changes_between_members_as_percent_of_their_mean_size": 32.3}, "CCSD(T) against ωB97M-V": {"on_each_member's_sign": {"agree": 2, "disagree": 0}, "on_each_pair's_order": {"agree": 0, "disagree": 0, "too_close_to_tell": 1}, "mean_difference": 14.1, "mean_absolute_difference_as_percent_of_the_mean_size": 17.2, "mean_absolute_difference_in_changes_between_members_as_percent_of_their_mean_size": null}}}]}